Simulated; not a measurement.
{"series": "Ir clusters on Ru(0001), with a full layer of H in fcc hollows", "what_changes": "the number of atoms", "about": "These values are gathered from the members' own records, and the series may have further members that aren't given here. A pair of members is compared in the methods that have both. The methods disagree on it if two put it in opposite orders, each by more than any stated margin, and it's otherwise too close to tell if one is within that margin. Signs are counted likewise. A percentage is null where the mean size is within the margin. Agreement between methods doesn't show that they're right.", "quantities": [{"quantity": "energy per atom over the bulk metal, in eV", "methods_and_checks": ["Slab DFT in our DFT code, on the lowest flat and heaped clusters that a search with learned potentials and DFT found. Each semilocal method relaxed those, and any hybrid's or VASP's values are single points. A positive binding is a gain. One that breaks or much stretches a bond of the slab counts as reacted, and is used only where no other was found, or where most clusters react. A cluster is heaped if an atom sits on top of others, or stands over 1.2 Å above one and clearly further from the slab, so an upright one counts. Any other is called flat, and can be tilted, puckered or even three-dimensional. Either may be a saddle. This method missed our own marks against measurements. In r²SCAN+rVV10, dimers' binding on metals had a median error of 47% (0.09 eV; always guessing the measured median gives 34%), too strong in 6 of 14, with the right sign in 10 of 11 changes over 0.1 eV. Lone atoms' binding, nearly all on metals, had a median error of 26% (0.53 eV; always guessing the measured median gives 15%), too strong in 21 of 26, with the right sign in 48 of 62 changes over 0.1 eV. Whether the flat cluster of six is the lower gave the observed wetting in 50 of 59 pairs, and wrongly said 'wets' in 9 and 'does not wet' in 0, while guessing that metals alone are wetted gets 50. No nitride, silica or passivated face was among these. The search can miss a form's lowest cluster, and the slab, its mesh or a sheet's cell can be too small. A search of twice the effort from another seed, on 25 random pairs whose surface mostly stays intact, ended over 0.1 eV lower for 8 of 129 structures and as much higher for 1 (by at most 1.2 eV, or 11% of that one's binding against free atoms). It found 6 forms that the first hadn't, and missed 3. With a denser mesh (and a metal one layer thicker) or a wider sheet, the binding per atom of 12 clusters of four against free atoms moved by at most 0.09 eV (2%). Heaped less flat moved by at most 0.11 eV (10% of its mean size), but for one case whose new search missed the lowest heap, by 2.0 eV."], "members": [{"member": "2 atoms", "note": "The surface reacts, and a lower structure may well have been missed.", "r²SCAN+rVV10": 1.51, "RPBE": 1.12, "PBEsol": 1.69}, {"member": "3 atoms", "note": "The surface reacts, and a lower structure may well have been missed.", "r²SCAN+rVV10": 1.27, "RPBE": 0.93, "PBEsol": 1.39}], "agreement": {"margin": 0.04, "all methods": {"on_each_member's_sign": {"agree": 2, "disagree": 0}, "on_each_pair's_order": {"agree": 1, "disagree": 0}}, "RPBE against r²SCAN+rVV10": {"on_each_member's_sign": {"agree": 2, "disagree": 0}, "on_each_pair's_order": {"agree": 1, "disagree": 0}, "mean_difference": -0.365, "mean_absolute_difference_as_percent_of_the_mean_size": 26.3, "mean_absolute_difference_in_changes_between_members_as_percent_of_their_mean_size": 20.8}, "PBEsol against r²SCAN+rVV10": {"on_each_member's_sign": {"agree": 2, "disagree": 0}, "on_each_pair's_order": {"agree": 1, "disagree": 0}, "mean_difference": 0.15, "mean_absolute_difference_as_percent_of_the_mean_size": 10.8, "mean_absolute_difference_in_changes_between_members_as_percent_of_their_mean_size": 25.0}}}]}